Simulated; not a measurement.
{"property": "local vibrational modes of a defect", "host": "zinc-blende GaAs", "formula": "GaAs", "defect": "P on a site of Ga", "symbol": "P_Ga", "charge": "+1", "space_group_of_the_host": "F-43m", "series": ["Local modes of an atom on a site of Ga in zinc-blende GaAs", "Local modes of P_Ga in zinc-blende GaAs, by charge", "Local modes of P_Ga(+1) across hosts"], "method": "Every value is calculated by DFT, and not measured, in the plane-wave PAW program VASP 6.6.1, and is in the meta-GGA r²SCAN unless it's under another method's name. The cell has 64 sites, on the lattice of r²SCAN in our DFT code, with a shifted 2×2×2 k-mesh, a cutoff of 500 eV and the PAW files As_GW, Ga_d_GW and P_GW. Its charge has a uniform background, and its forces no correction for that. Each run began with a rough one in PBEsol, from neutral atoms, whose mismatch in charge can set off a BRMIX warning there. The form and spin that it starts from were the lowest at this charge in HSE06, in a search of many sites, shapes and spins in our DFT code, in which this charge is stable for some Fermi levels. That leaves out states whose carrier spreads into the host's bands. Such a search misses a lower form in about 4% of cases. r²SCAN relaxed that start, and moved the light atom (P#1) by ±0.02 Å along three axes. The other force constants began as the perfect supercell's in r²SCAN, with guessed springs for new bonds. Those that a local mode needs were then calculated, by further moves along it, until at least 95% of it lay along calculated moves. That analysis is by our own code. To compare methods, r²SCAN, the screened hybrid HSE06 and the GGAs PBEsol and RPBE were each set to relax the defect in a cell of 64 sites with one k-point, and to move it there along the highest of those modes, up to three (only the highest of a degenerate set), allowing for a small change in their shape. All keep that one lattice. Each method's own would change its values. There is no dispersion term, spin–orbit coupling, temperature or zero-point expansion of the lattice.", "lab_check": "For modes of heavier atoms, r²SCAN passed a check against 45 measured lines in semiconductors, with none in an oxide. It found no mode for one. Its harmonic values of the rest were 2.0% off on average and 9% at worst, and its changes between defects in one host were 8% off, with the right sign in 269 of the 270 that were over 3%. HSE06 was about 2% off, and PBEsol and RPBE 3 to 4% too low. Over both H and heavier atoms, 45 isotope shifts were 4.6% off. Most of the measured lines were read in abstracts, reviews and tables, and no mode in a gap of the host's bands was among them.", "known_error": "No larger cell was tried in this host. In silicon, a cell of this size with this k-mesh mostly gave wavenumbers up to 3% lower than one of 216 sites, and another structure for H beside Pt or Ag. Harder PAW files at 950 eV changed 115 defects' modes by 0.5% on average and 7% at most. Moving every atom changed three defects' by at most 0.2%. A mode near a band's edge can count as local in one cell and not in another, and one can be missed if it's weakly localised, above all in a gap, or if it lies mostly on a displaced neighbour. Under 1,000 cm⁻¹ HSE06's values, which come from its forces, are now and then rough. ", "definitions": "A local mode here lies outside the perfect crystal's phonon bands (over 1% above their top, or in a gap and 2.5% clear of them), and has at least 30% of its kinetic energy on the light atoms and their neighbours. The defect's other atoms may have modes of their own, which are given apart, and only where they were calculated and lie over 2% above the bands. The point group is that of the atoms within about 3 Å of the defect, to 0.05 Å. Modes that it makes degenerate are given as one, at their mean, since the cell's shape and its k-points can split them, and can lower the point group too. Wavenumbers are harmonic unless they're called anharmonic, and are for each element's commonest isotope. Whether a mode shows in infrared absorption or Raman scattering isn't calculated. A light atom's force constants and own wavenumbers are with every other atom held, along its three principal axes, and aren't lines of a spectrum. Its quartiles are those of the wavenumbers among which its kinetic energy along that axis is shared once all atoms move. Inside the host's bands these are rough, since they rest mostly on the perfect crystal's force constants, and are no sharp lines. A small v is a vacancy.", "notes": ["A light atom's bond is 1.1% off that of the search, whose cell had 216 sites, so this cell may be too small for it."], "structure_in_r²SCAN": {"shape": "One P lies on a 4-fold site of Ga, with 4 As at 2.45 to 2.46 Å.", "point_group": "Td", "atoms_Å": {"P#1": "0.000 0.000 0.000", "As#2": "-1.417 1.417 -1.416", "As#3": "1.418 -1.417 -1.419", "As#4": "-1.419 -1.417 1.417", "As#5": "1.417 1.419 1.418"}, "largest_force_left_eV/Å": 0.009}, "electrons_in_r²SCAN": {"net_spin_μB": 1, "moments_in_the_atoms'_spheres_μB": {"P#1": 0.12, "As#2": 0.07, "As#3": 0.07, "As#4": 0.07, "As#5": 0.07}, "least_gap_within_one_spin_at_the_k_point_eV": 0.9, "energies_of_other_net_spins_above_it_unrelaxed_with_64_sites_and_one_k_point_eV": {"3 μB": 1.77}}, "top_of_the_host's_phonon_bands_in_r²SCAN": "285 cm⁻¹, from the force constants of a perfect cell of 216 sites. Those lack the long-range field of the longest longitudinal optical waves, which may lie higher, or in a gap. Without that field a gap among the optical bands can also close, and a mode in it then isn't listed.", "local_modes": [{"r²SCAN_wavenumber_cm⁻¹": 299, "degeneracy": 3, "split_in_this_cell_into_cm⁻¹": [300, 300, 299], "lies": "5% above the host's phonon bands, but so near them that the longest longitudinal optical waves, which the cell lacks, may reach it", "shares_of_its_kinetic_energy": {"P#1": 0.65, "As#2": 0.04, "As#3": 0.04, "As#5": 0.04, "As#4": 0.04}, "by_method_with_64_sites_and_one_k_point_cm⁻¹": {"r²SCAN": 311, "HSE06": 319, "PBEsol": 313, "RPBE": 303}, "methods'_range_as_%_of_their_mean": 5.1}], "light_atoms_in_r²SCAN": [{"atom": "P#1", "neighbours_Å": {"As#2": 2.454, "As#4": 2.456, "As#3": 2.456, "As#5": 2.456}, "principal_axes": [{"axis": "-0.70 0.50 -0.51", "force_constant_eV/Å²": 8.2, "own_wavenumber_cm⁻¹": 268, "quartiles_cm⁻¹": [230, 300, 300]}, {"axis": "0.71 0.41 -0.57", "force_constant_eV/Å²": 8.16, "own_wavenumber_cm⁻¹": 268, "quartiles_cm⁻¹": [230, 300, 300]}, {"axis": "0.08 0.76 0.64", "force_constant_eV/Å²": 8.15, "own_wavenumber_cm⁻¹": 267, "quartiles_cm⁻¹": [230, 300, 300]}]}], "bonds_by_method_with_64_sites_and_one_k_point_Å": {"mean from P#1 to As#2, As#4, As#3 and As#5": {"r²SCAN": 2.446, "HSE06": 2.436, "PBEsol": 2.437, "RPBE": 2.432}}, "host_crystal": {"primitive_cell_Å": ["2.8340 -2.8341 0.0000", "-2.8340 0.0000 -2.8340", "2.8340 2.8341 0.0000"], "supercell_matrices": {"64 sites": [[2, 4, 2], [2, 0, 2], [2, 0, -2]]}}, "run_times": ["r²SCAN relaxation, force constants and local modes, in VASP, in the small cell, on a 2×2×2 k-mesh (64 atoms): 7,475 s on 32 vCPUs (Intel Xeon).", "r²SCAN relaxation and displacements, in VASP, in the small cell (64 atoms): 628 s on 32 vCPUs (Intel Xeon).", "HSE06 relaxation and displacements, in VASP, in the small cell (64 atoms): 2,224 s on 32 vCPUs (AMD EPYC).", "PBEsol relaxation and displacements, in VASP, in the small cell (64 atoms): 200 s on 32 vCPUs (AMD EPYC).", "RPBE relaxation and displacements, in VASP, in the small cell (64 atoms): 301 s on 32 vCPUs (AMD EPYC).", "r²SCAN single point at another spin, in VASP, in the small cell (64 atoms): 96 s on 32 vCPUs (Intel Xeon)."]}